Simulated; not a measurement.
{"material": "Pbam PbZrO₃(100) on F-43m CdTe(110)", "family": "junctions of semiconductors and insulators", "design": {"substrate": "CdTe", "film": "PbZrO3", "fit": 1}, "method": "One abrupt interface between two stoichiometric slabs in vacuum, at 0 K, with the film strained to the substrate. Indices are on the axes of each space group's standard setting. Each crystal was relaxed beforehand in r²SCAN+rVV10 in VASP. The learned potential PET-MAD ranked its faces and endings, and with D3 chose the arrangement, and but for magnetic metals and some other magnets set the film's thinning and inner displacements and each slab's far face, which DFT holds as they are. r²SCAN+rVV10 in our DFT code (PAW, 480 eV, dipole correction) relaxed up to 6 Å on each side of the interface, and the same atoms of each slab alone, for up to three pairs of endings. The values are those of the pair with the highest work of separation less the cost of its two cuts, which is the potential's less what the bare slabs gain in DFT. Band edges are those of the unstrained bulk crystals in HSE06, plus any spin–orbit shift from r²SCAN in VASP, lined up by the atoms' potentials in each slab's middle, and followed to the interface along any field there.", "check_against_measurements": {"summary": "The valence offsets were compared with published measurements on 103 pairs, whatever face was measured, and the conduction offsets on 40, many of them derived from measured gaps. They were 0.91 and 0.93 eV off (root mean square). Half of the valence offsets were within 0.38 eV, but 19 missed by over 1 eV, and the worst by 3.9 eV. Sorted afterwards, those with a face that is said to be made neutral by a partly filled plane, or with a warning of a field, did no better than predicting no change, and those with a gap of over 6 eV were about 1.2 eV off. The work and the dipole are unchecked. About a fifth of the library was added after this comparison: most of its magnets, ordered alloys and semimetals, every crystal of over 24 atoms, and those with Pr, Nd or a noble gas.", "properties": {"valence offset": {"bar": "missed, with a mean error in a change of 0.92 eV, against a bar of 0.35 and 1.76 for predicting no change", "least_change_taken_as_resolved": "0.95 eV"}, "conduction offset": {"bar": "missed, with a mean error in a change of 0.70 eV, against a bar of 0.35 and 1.42 for predicting no change", "least_change_taken_as_resolved": "0.95 eV"}}}, "known_limit": "Our DFT code often warns that a k-mesh, which is shifted off Γ, lacks the crystal's symmetry. For 107 bulk crystals with that warning, the HSE06 gaps were within 0.1 eV of VASP's. Its effect on the slabs is untested.", "warnings": ["Only those faces of PbZrO₃ that have small cells were tried, so it may have one of lower energy.", "Nothing tests how far the two crystals would react in time, or whether this interface could be grown. Other faces, endings or oxygen contents can give very different values."], "caution": "Some of these results are doubtful; see the notes after them.", "substrate": {"formula": "CdTe", "space_group": "F-43m", "lattice_lengths_A": [6.527, 6.527, 6.527], "face": "(110)", "cells_in_the_ending": 1, "outer_planes_before_relaxing": "CdTe, CdTe at 2.3 Å", "on_the_relaxed_bare_face": "each element's outermost atom lies at a depth of 0.0 Å for Te and 0.8 Å for Cd", "hse06_gap_eV": 1.29, "r2scan_rvv10_gap_without_spin_orbit_coupling_eV": 1.17, "spin_orbit_coupling_included": true, "bare_ionisation_energy_eV": 5.45, "bare_electron_affinity_eV": 4.16}, "film": {"formula": "PbZrO3", "space_group": "Pbam", "lattice_lengths_A": [5.88, 11.804, 8.193], "face": "(100)", "cells_in_the_ending": 1, "outer_planes_before_relaxing": "PbO₂, PbZr₂ at 0.4 Å, O₆ at 1.7 Å, O₂ at 1.9 Å (the cut goes through a plane of Pb₂Zr₄O₂, and leaves it partly filled, with PbZr₂O₂)", "on_the_relaxed_bare_face": "each element's outermost atom lies at a depth of 0.0 Å for O, 0.7 Å for Zr and 0.8 Å for Pb", "note": "The lattice lengths are the unstrained crystal's, and the bare levels the strained film's.", "hse06_gap_eV": 3.53, "r2scan_rvv10_gap_without_spin_orbit_coupling_eV": 3.12, "spin_orbit_coupling_included": true, "bare_ionisation_energy_eV": 5.51, "bare_electron_affinity_eV": 1.98}, "fit": "1 cell of PbZrO₃(100) on 3 of CdTe(110), with [001] along [1-1-2], in 90.4 Å² and 200 atoms; the film is strained by −2.4% and −4.2% in the plane and +3.3% along its normal", "values": {"valence_offset_eV": -0.37, "conduction_offset_eV": 1.87, "work_of_separation_J_per_m2": 0.32, "shortest_distance_across_A": 2.24, "interface_dipole_eV": -0.31, "alignment": "straddling (type I), with the lower conduction edge in CdTe and the higher valence edge in CdTe"}, "standard_errors": {}, "definitions": {"valence_offset_eV": "The film's valence edge less the substrate's.", "conduction_offset_eV": "The film's conduction edge less the substrate's.", "work_of_separation_J_per_m2": "The energy to part the interface into two relaxed slabs, with the film still strained.", "shortest_distance_across_A": "The shortest distance between an atom of the substrate and one of the film.", "interface_dipole_eV": "How far joining raises the film's levels against the substrate's, from where a common vacuum level puts them."}, "search": ["the learned potential PET-MAD, with D3's dispersion, relaxed 32 placings of 2 pairs of endings, and has a work of separation of 0.38 J/m² for this one", "CdTe ends, before relaxing and in one cell of its face, in CdTe, CdTe at 2.3 Å", "PbZrO₃ ends, before relaxing and in one cell of its face, in PbO₂, PbZr₂ at 0.4 Å, O₆ at 1.7 Å, O₂ at 1.9 Å (the cut goes through a plane of Pb₂Zr₄O₂, and leaves it partly filled, with PbZr₂O₂)"], "other_endings": ["in the same DFT with PbZrO₃ ending in O₂, Pb₂Zr₂ at 0.4 Å, O₆ at 1.7 Å, O₂ at 1.9 Å (the cut goes through a plane of Pb₃Zr₄O₃, and leaves it partly filled, with Pb₂Zr₂O), which ranks 0.04 J/m² behind: valence offset −0.27 eV, conduction offset +1.97 eV, dipole −0.26 eV and work of separation 0.32 J/m², with a bare ionisation energy of 5.46 eV for PbZrO₃ and O–Cd nearest across (its joined cell's furthest atom, of Pb, moved 1.66 Å; less sure, for a rearranged joined cell and a rearranged bare slab)"], "bonding": "shortest distance across 2.24 Å (O–Cd, the film's atom first); contacts within 1.17 times their covalent radii and 0.7 Å of both atoms' shortest: O–Cd 1.1 per nm² at 2.24 Å, Zr–Te 1.1 per nm² at 3.15 Å, Pb–Cd 1.1 per nm² at 3.30 Å", "structure": {"cell_A": [[4.615, 6.527, 0.0], [-9.23, 6.527, 0.0], [0.0, 0.0, 60.48]], "symbols": "Cd Te Cd Te Cd Te Cd Te Cd Te Cd Te Cd Te Cd Te Cd Te Cd Te Cd Te Cd Te Cd Te Cd Te Cd Te Cd Te Cd Te Cd Te Cd Te Cd Te Cd Te Cd Te Cd Te Cd Te Cd Te Cd Te Cd Te Cd Te Cd Te Cd Te O Pb O Zr Zr Pb O O O O O O O O O Pb Pb O Zr Zr Zr Zr O Pb Pb O O O O O O O O O O Pb Pb O Zr Zr Zr Zr O Pb Pb O O O O O O O O O O Pb Pb O Zr Zr Zr Zr O Pb Pb O O O O O O O O O O Pb Pb O Zr Zr Zr Zr O Pb Pb O O O O O O O O O O Pb Pb O Zr Zr Zr Zr O Pb Pb O O O O O O O O O O Pb Pb O Zr Zr Zr Zr O Pb Pb O O O O O O O O O Pb Zr Zr O Pb O", "substrate_atoms": 60, "positions_from_the_learned_potential_A": [[-2.31, 10.26, 8.55], [-4.62, 11.57, 7.74], [-4.62, 6.46, 10.16], [-2.31, 8.11, 10.29], [-2.31, 9.79, 12.55], [-4.62, 11.42, 12.55], [-4.62, 13.05, 14.86], [-2.31, 8.16, 14.86], [-2.31, 9.79, 17.17], [-4.62, 11.42, 17.17], [-4.62, 6.53, 19.48], [-2.31, 8.16, 19.48], [-2.31, 9.79, 21.78], [-4.62, 11.42, 21.78], [-4.62, 6.53, 24.09], [-2.31, 8.16, 24.09], [-2.36, 9.78, 26.38], [-4.61, 11.48, 26.44], [-4.76, 6.71, 28.38], [-2.25, 8.09, 28.61], [2.3, 3.73, 8.55], [-0.0, 5.04, 7.74], [-4.62, 12.99, 10.16], [-6.93, 8.11, 10.29], [2.31, 3.26, 12.55], [0.0, 4.9, 12.55], [0.0, 6.53, 14.86], [-6.92, 8.16, 14.86], [2.31, 3.26, 17.17], [0.0, 4.9, 17.17], [0.0, 0.0, 19.48], [-6.92, 8.16, 19.48], [-6.92, 9.79, 21.78], [0.0, 4.9, 21.78], [0.0, 0.0, 24.09], [-6.92, 8.16, 24.09], [-6.87, 9.75, 26.41], [-0.01, 4.76, 26.3], [0.05, 0.56, 28.23], [-6.89, 8.49, 28.9], [-2.31, 3.73, 8.55], [-4.62, 5.04, 7.74], [-0.0, 6.46, 10.16], [2.3, 8.11, 10.29], [-2.31, 3.26, 12.55], [-4.62, 4.9, 12.55], [-4.62, 6.53, 14.86], [2.31, 8.16, 14.86], [-2.31, 3.26, 17.17], [-4.62, 4.9, 17.17], [0.0, 6.53, 19.48], [2.31, 8.16, 19.48], [-2.31, 3.26, 21.78], [-4.62, 4.9, 21.78], [0.0, 6.53, 24.09], [2.31, 8.16, 24.09], [-2.37, 3.16, 26.5], [-4.65, 4.84, 26.37], [0.17, 6.84, 28.07], [-2.32, 1.79, 28.99], [-5.13, 11.51, 52.64], [-2.52, 9.66, 51.93], [-7.37, 8.2, 52.74], [-8.57, 6.64, 52.05], [-6.29, 9.86, 52.05], [-0.82, 3.56, 51.87], [-0.43, 1.2, 50.91], [1.55, 3.99, 50.9], [-0.85, 5.35, 50.53], [-2.53, 3.0, 50.52], [-4.97, 9.11, 50.84], [-7.44, 5.65, 50.83], [-2.46, 7.92, 50.57], [-0.86, 10.2, 50.58], [1.83, 6.59, 49.41], [-2.7, 4.91, 49.25], [-0.5, 8.25, 49.43], [-0.18, 3.12, 48.83], [-3.96, 8.24, 49.21], [-6.27, 4.98, 49.22], [0.64, 4.99, 49.16], [-1.67, 1.72, 49.16], [-4.83, 6.41, 49.18], [-5.21, 11.57, 48.93], [-7.54, 8.33, 48.81], [-3.17, 10.13, 48.74], [2.12, 4.18, 47.87], [-0.42, 0.59, 47.87], [-7.11, 6.01, 47.58], [-5.22, 8.68, 47.58], [-2.68, 2.58, 47.6], [-0.51, 5.66, 47.6], [-5.28, 3.9, 47.65], [-2.62, 7.67, 47.64], [-4.81, 11.28, 46.48], [-5.13, 6.61, 46.44], [-2.74, 9.83, 46.41], [-7.71, 8.45, 46.34], [-3.94, 3.33, 46.21], [-1.63, 6.59, 46.21], [-8.55, 6.59, 46.1], [-6.25, 9.85, 46.1], [-3.1, 5.19, 45.97], [1.87, 6.57, 45.9], [-0.51, 3.35, 45.86], [-0.19, 8.02, 45.84], [-0.72, 0.74, 44.79], [1.89, 4.42, 44.78], [-0.69, 5.49, 44.64], [-2.58, 2.81, 44.64], [-5.21, 8.88, 44.64], [-7.29, 5.95, 44.64], [-2.55, 7.56, 44.48], [-5.17, 3.88, 44.49], [1.53, 6.81, 43.44], [-2.77, 4.96, 43.41], [-0.53, 8.26, 43.37], [-0.18, 3.12, 43.3], [-3.96, 8.24, 43.17], [-6.26, 4.98, 43.18], [0.66, 4.98, 43.06], [-1.65, 1.71, 43.06], [-4.79, 6.38, 42.94], [-5.15, 11.52, 42.86], [-7.38, 8.22, 42.82], [-3.08, 10.07, 42.8], [2.06, 4.3, 41.75], [-0.56, 0.61, 41.75], [-7.19, 6.08, 41.6], [-5.31, 8.75, 41.6], [-2.68, 2.68, 41.61], [-0.6, 5.62, 41.6], [-5.33, 4.01, 41.45], [-2.73, 7.69, 41.45], [-4.81, 11.28, 40.4], [-5.13, 6.61, 40.37], [-2.74, 9.83, 40.34], [-7.71, 8.45, 40.26], [-3.94, 3.33, 40.14], [-1.63, 6.59, 40.14], [-8.55, 6.59, 40.03], [-6.25, 9.85, 40.03], [-3.1, 5.19, 39.9], [1.87, 6.57, 39.82], [-0.51, 3.35, 39.79], [-0.19, 8.02, 39.77], [-0.72, 0.74, 38.71], [1.89, 4.42, 38.71], [-0.69, 5.49, 38.57], [-2.58, 2.81, 38.57], [-5.21, 8.88, 38.57], [-7.29, 5.95, 38.57], [-2.55, 7.56, 38.41], [-5.17, 3.88, 38.42], [1.53, 6.81, 37.37], [-2.77, 4.96, 37.34], [-0.53, 8.26, 37.3], [-0.18, 3.12, 37.23], [-3.96, 8.24, 37.1], [-6.26, 4.98, 37.1], [0.66, 4.98, 36.99], [-1.65, 1.71, 36.99], [-4.79, 6.38, 36.87], [-5.11, 11.5, 36.65], [-7.31, 8.18, 36.88], [-3.04, 10.04, 36.72], [1.95, 4.48, 35.46], [-0.79, 0.67, 35.42], [-7.39, 6.15, 35.72], [-5.41, 8.9, 35.69], [-2.7, 2.87, 35.69], [-0.78, 5.56, 35.67], [-5.34, 4.16, 35.32], [-2.86, 7.62, 35.33], [-4.68, 11.2, 34.38], [-5.01, 6.57, 34.38], [-2.71, 9.78, 34.27], [-7.72, 8.46, 34.09], [-3.92, 3.28, 34.07], [-1.56, 6.58, 34.04], [-8.54, 6.61, 33.96], [-6.26, 9.86, 33.94], [-3.14, 5.2, 33.71], [1.93, 6.64, 33.39], [-0.53, 3.39, 34.11], [-0.19, 8.02, 34.12], [4.09, 6.73, 32.36], [2.41, 4.48, 32.37], [-0.58, 5.31, 32.74], [-2.37, 2.72, 32.79], [-5.07, 8.71, 32.69], [-7.01, 5.83, 32.79], [-2.49, 7.5, 32.31], [-5.03, 3.76, 32.25], [-2.38, 4.62, 31.5], [-3.87, 8.21, 31.26], [-6.22, 4.89, 31.33], [-4.86, 6.36, 30.64], [-5.39, 11.64, 30.87], [-3.32, 10.27, 30.94]], "relaxed_positions_A": [[-2.31, 10.26, 8.55], [-4.62, 11.57, 7.74], [-4.62, 6.46, 10.16], [-2.31, 8.11, 10.29], [-2.31, 9.79, 12.55], [-4.62, 11.42, 12.55], [-4.62, 13.05, 14.86], [-2.31, 8.16, 14.86], [-2.31, 9.79, 17.17], [-4.62, 11.42, 17.17], [-4.62, 6.53, 19.48], [-2.31, 8.16, 19.48], [-2.31, 9.79, 21.78], [-4.62, 11.42, 21.78], [-4.62, 6.53, 24.09], [-2.31, 8.16, 24.09], [-2.38, 9.8, 26.39], [-4.66, 11.45, 26.4], [-4.77, 6.73, 28.41], [-2.27, 8.1, 28.58], [2.3, 3.73, 8.55], [-0.0, 5.04, 7.74], [-4.62, 12.99, 10.16], [-6.93, 8.11, 10.29], [2.31, 3.26, 12.55], [0.0, 4.9, 12.55], [0.0, 6.53, 14.86], [-6.92, 8.16, 14.86], [2.31, 3.26, 17.17], [0.0, 4.9, 17.17], [0.0, 0.0, 19.48], [-6.92, 8.16, 19.48], [-6.92, 9.79, 21.78], [0.0, 4.9, 21.78], [0.0, 0.0, 24.09], [-6.92, 8.16, 24.09], [-6.91, 9.7, 26.46], [-0.03, 4.75, 26.28], [-0.03, 0.47, 28.27], [-6.98, 8.44, 28.93], [-2.31, 3.73, 8.55], [-4.62, 5.04, 7.74], [-0.0, 6.46, 10.16], [2.3, 8.11, 10.29], [-2.31, 3.26, 12.55], [-4.62, 4.9, 12.55], [-4.62, 6.53, 14.86], [2.31, 8.16, 14.86], [-2.31, 3.26, 17.17], [-4.62, 4.9, 17.17], [0.0, 6.53, 19.48], [2.31, 8.16, 19.48], [-2.31, 3.26, 21.78], [-4.62, 4.9, 21.78], [0.0, 6.53, 24.09], [2.31, 8.16, 24.09], [-2.39, 3.15, 26.51], [-4.66, 4.86, 26.37], [0.12, 6.8, 28.1], [-2.38, 1.78, 28.97], [-5.11, 11.52, 52.66], [-2.5, 9.66, 51.95], [-7.34, 8.2, 52.76], [-8.55, 6.64, 52.07], [-6.27, 9.86, 52.07], [-0.8, 3.56, 51.89], [-0.41, 1.2, 50.93], [1.58, 3.99, 50.92], [-0.83, 5.35, 50.55], [-2.5, 3.0, 50.55], [-4.94, 9.12, 50.86], [-7.41, 5.65, 50.85], [-2.44, 7.92, 50.6], [-0.84, 10.2, 50.6], [1.86, 6.59, 49.43], [-2.68, 4.91, 49.27], [-0.47, 8.25, 49.46], [-0.16, 3.12, 48.85], [-3.94, 8.24, 49.23], [-6.25, 4.98, 49.24], [0.67, 4.99, 49.18], [-1.64, 1.72, 49.18], [-4.81, 6.41, 49.2], [-5.18, 11.57, 48.95], [-7.52, 8.33, 48.83], [-3.15, 10.13, 48.76], [2.15, 4.18, 47.9], [-0.39, 0.59, 47.89], [-7.08, 6.02, 47.6], [-5.2, 8.68, 47.6], [-2.66, 2.58, 47.62], [-0.49, 5.66, 47.62], [-5.25, 3.9, 47.67], [-2.59, 7.67, 47.67], [-4.78, 11.28, 46.5], [-5.1, 6.61, 46.47], [-2.72, 9.84, 46.43], [-7.69, 8.45, 46.36], [-3.91, 3.33, 46.23], [-1.6, 6.59, 46.23], [-8.53, 6.59, 46.12], [-6.22, 9.85, 46.12], [-3.07, 5.19, 45.99], [1.9, 6.57, 45.92], [-0.48, 3.35, 45.88], [-0.17, 8.02, 45.86], [-0.69, 0.74, 44.81], [1.92, 4.43, 44.81], [-0.67, 5.49, 44.66], [-2.55, 2.81, 44.67], [-5.18, 8.88, 44.66], [-7.27, 5.95, 44.66], [-2.53, 7.56, 44.5], [-5.14, 3.88, 44.51], [1.56, 6.81, 43.46], [-2.74, 4.96, 43.44], [-0.51, 8.26, 43.39], [-0.15, 3.12, 43.32], [-3.93, 8.24, 43.2], [-6.24, 4.98, 43.2], [0.68, 4.98, 43.09], [-1.62, 1.71, 43.08], [-4.76, 6.38, 42.97], [-5.12, 11.52, 42.88], [-7.36, 8.22, 42.85], [-3.06, 10.07, 42.82], [2.08, 4.3, 41.78], [-0.53, 0.61, 41.77], [-7.17, 6.08, 41.62], [-5.28, 8.75, 41.63], [-2.66, 2.69, 41.63], [-0.58, 5.62, 41.63], [-5.31, 4.01, 41.47], [-2.7, 7.69, 41.47], [-4.78, 11.28, 40.43], [-5.1, 6.61, 40.39], [-2.72, 9.84, 40.36], [-7.69, 8.45, 40.29], [-3.91, 3.33, 40.16], [-1.6, 6.59, 40.16], [-8.53, 6.59, 40.05], [-6.22, 9.85, 40.05], [-3.07, 5.19, 39.92], [1.9, 6.57, 39.85], [-0.48, 3.35, 39.81], [-0.17, 8.02, 39.79], [-0.69, 0.74, 38.74], [1.92, 4.43, 38.73], [-0.67, 5.49, 38.59], [-2.55, 2.81, 38.59], [-5.18, 8.88, 38.59], [-7.27, 5.95, 38.59], [-2.53, 7.56, 38.43], [-5.14, 3.88, 38.44], [1.56, 6.81, 37.39], [-2.74, 4.96, 37.36], [-0.51, 8.26, 37.32], [-0.15, 3.12, 37.25], [-3.93, 8.24, 37.12], [-6.24, 4.98, 37.13], [0.68, 4.98, 37.01], [-1.62, 1.71, 37.01], [-4.76, 6.38, 36.89], [-5.08, 11.5, 36.67], [-7.27, 8.17, 36.96], [-3.01, 10.04, 36.71], [1.97, 4.51, 35.44], [-0.8, 0.66, 35.4], [-7.37, 6.17, 35.75], [-5.41, 8.9, 35.72], [-2.68, 2.87, 35.71], [-0.76, 5.57, 35.69], [-5.32, 4.18, 35.32], [-2.85, 7.62, 35.34], [-4.65, 11.2, 34.39], [-4.99, 6.57, 34.42], [-2.68, 9.78, 34.3], [-7.7, 8.46, 34.09], [-3.9, 3.28, 34.09], [-1.53, 6.57, 34.07], [-8.5, 6.61, 33.99], [-6.24, 9.86, 33.97], [-3.13, 5.21, 33.72], [1.98, 6.62, 33.5], [-0.52, 3.39, 34.16], [-0.19, 8.03, 34.12], [4.11, 6.75, 32.38], [2.45, 4.47, 32.39], [-0.56, 5.28, 32.78], [-2.34, 2.73, 32.82], [-5.03, 8.71, 32.73], [-6.99, 5.82, 32.81], [-2.46, 7.47, 32.29], [-4.99, 3.78, 32.24], [-2.36, 4.63, 31.54], [-3.85, 8.22, 31.29], [-6.2, 4.89, 31.34], [-4.87, 6.39, 30.63], [-5.37, 11.68, 30.91], [-3.3, 10.27, 30.94]], "largest_force_eV_per_A": 0.049}, "notes_on_the_results": {"warnings": ["In the slab of PbZrO₃, the elements' potentials have shifted from the bulk's by amounts that differ by 0.35 eV, and their mean places its edges.", "PbZrO₃'s bare levels, and so the dipole, are those of its partly filled plane, and may be far from a real surface's. So may the line-up, where the crystals hardly bond."]}, "run_times": ["structure search with the learned potential PET-MAD and D3 (200 atoms): 464 s on 16 vCPUs (Intel Xeon).", "r²SCAN+rVV10 potentials and edges of a bulk crystal in our DFT code, 2 runs (2 to 40 atoms): 4 to 16 s each on 16 vCPUs (AMD EPYC, Intel Xeon).", "HSE06 band edges of a bulk crystal in our DFT code (2 atoms): 9 s on 16 vCPUs (AMD EPYC).", "HSE06 band edges of a bulk crystal in our DFT code (40 atoms): 50 s on 60 vCPUs (AMD EPYC).", "r²SCAN+rVV10 relaxation of a slab in our DFT code, 5 runs (60 to 200 atoms): 73 to 1,114 s each on 16 vCPUs (Intel Xeon).", "r²SCAN+rVV10 single point of a slab in our DFT code, 5 runs (60 to 200 atoms): 56 to 469 s each on 16 vCPUs (AMD EPYC, Intel Xeon)."]}